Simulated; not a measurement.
{"property": "ideal shear strength", "host": "BeSe", "host_structure": "zinc-blende", "load": "shear on (1 1 1) along [1 1 -2]", "series": ["Ideal strengths of zinc-blende BeSe", "The ideal strength of zinc-blende crystals in shear on (1 1 1) along [1 1 -2]"], "definition": "The crystal's (1 1 1) planes, whose normal is z, are sheared evenly towards [1 1 -2], which is x, with its atoms and the other five stresses relaxed. The ideal strength is the first peak of the true stress against the engineering strain, along a path that keeps the cell's periodicity and the symmetry that the load leaves. It is an upper bound for a crystal with no defects, and real ones usually fail far below it.", "method": "r²SCAN, PBEsol and RPBE each relaxed the crystal and followed its own path, in VASP 6.6.1 (a patched build), in a cell of 2 atoms with 8,000 k-points and Gaussian smearing of 0.1 eV. All values are from plane waves to 600 eV and the PAW datasets Be and Se_GW. Stresses were corrected for the basis's Pulay stress. An optimiser of ours relaxed whatever the load's symmetry leaves free, until what was left should change the stress by about 1% or 0.02 GPa, though a point, even the peak, can be some 6% high where the crystal is about to give way. The highest point was then nudged, within that symmetry, and relaxed again more tightly. A fall of under 2% or 0.03 GPa isn't counted as a peak. The peak is the highest calculated point, so its strain can be off by half a step, and its stress can be about 2% low. HSE06 is a single point at r²SCAN's peak, on 216 k-points. Its stress is the slope of its energy along that path, with r²SCAN's change to the finer mesh added, so it only estimates its own peak. The runs had no spin. r²SCAN's path was tested near its highest stress, and further back if it was unstable there. The test took the phonons by finite displacements (Phonopy), at the 16 wavevectors of a supercell of 32 atoms with 81 k-points, and long waves in every direction from the elastic constants under that stress. It misses instabilities at other wavevectors, and any that has healed by that strain. Wavevectors are in the conventional cell's reciprocal vectors. Gaps are those on the k-mesh. There is no spin–orbit coupling, zero-point motion or temperature.", "known_errors": "On the cases calculated so far, the main method missed its check against published measurements, most of them taken from abstracts or at second hand: a crystal's lowest limit in shear differed from the stress at an indenter's first pop-in by 38% (1.9 GPa) at the median of 22 crystals, and was the higher in 12, and the order was right in 83% of the pairs whose measurements differ by over 30%. In a sample of cases, a finer k-mesh with less smearing moved most peaks by under 1%, but several metals' by up to 7%. Where a curve pauses, the mesh can also decide whether that pause counts as the first peak, and so change the value severalfold. Single points in a second code, our DFT code, on the same structures gave most peak stresses within 2%, and all over 1 GPa within 6%. Where PBEsol's peak was estimated in the same way as HSE06's, as a test, it missed that functional's own by 1% at the median, but by over 10% in a few cases.", "doubts": ["Some of these results are doubtful; see the notes after them."], "peak_stress_GPa": {"r2SCAN": 9.63, "PBEsol": 8.78, "RPBE": 8.83, "HSE06": 9.75}, "agreement": "The methods span 0.97 GPa, or 10% of their mean size.", "strain_at_the_peak_percent": {"r2SCAN": 43.8, "PBEsol": 49.0, "RPBE": 43.8}, "how_the_path_ends": {"r2SCAN, PBEsol and RPBE": "The stress passes through a smooth peak."}, "earlier_instability": "In r²SCAN no tested phonon or long wave is clearly unstable at a strain of 42.0%, where the stress is 99% of its highest.", "peak_stress_over_modulus_under_this_load_r2SCAN": 0.204, "unstrained_crystal": {"space_group": "F-43m (216)", "conventional_cell_to_which_the_indices_refer": {"r2SCAN": {"a_ang": 5.167}, "PBEsol": {"a_ang": 5.135}, "RPBE": {"a_ang": 5.227}}, "modulus_under_this_load_from_the_elastic_constants_r2SCAN_GPa": 47, "the_same_from_a_parabola_through_the_path's_first_three_points_r2SCAN_GPa": 48, "structure_r2SCAN": {"cell_ang": [[-1.055, 1.827, 2.983], [-1.055, -1.827, 2.983], [2.11, 0.0, 2.983]], "atoms_ang": ["Be 0.000 0.000 0.000", "Se 0.000 0.000 2.238"]}}, "path_r2SCAN": {"columns": ["strain_percent", "stress_GPa", "energy_meV_per_atom", "volume_change_percent", "strain_along_z_percent", "the_Be–Se_bond_that_stretches_most_ang", "gap_eV"], "rows": ["0.0 | 0.0 | 0.0 | 0.0 | 0.0 | 2.238 | 3.13", "1.4 | 0.65 | 0.5 | 0.0 | 0.0 | 2.238 | 3.03", "3.5 | 1.57 | 3.0 | 0.0 | 0.0 | 2.239 | 2.89", "7.0 | 2.95 | 11.7 | 0.0 | 0.1 | 2.243 | 2.66", "10.5 | 4.16 | 25.3 | -0.1 | 0.2 | 2.25 | 2.45", "14.0 | 5.19 | 43.3 | -0.1 | 0.3 | 2.258 | 2.25", "17.5 | 6.06 | 65.0 | -0.3 | 0.4 | 2.267 | 2.08", "21.0 | 6.8 | 90.0 | -0.4 | 0.4 | 2.279 | 1.91", "24.5 | 7.44 | 117.8 | -0.7 | 0.4 | 2.292 | 1.76", "28.0 | 7.98 | 147.8 | -0.9 | 0.4 | 2.307 | 1.62", "31.5 | 8.45 | 179.8 | -1.2 | 0.3 | 2.324 | 1.48", "35.0 | 8.87 | 213.4 | -1.6 | 0.2 | 2.343 | 1.34", "38.5 | 9.25 | 248.2 | -1.9 | 0.2 | 2.366 | 1.2", "42.0 | 9.56 | 283.9 | -2.2 | 0.2 | 2.397 | 1.07", "43.8 | 9.63 | 302.1 | -2.2 | 0.5 | 2.433 | 1.02", "44.6 | 9.56 | 311.2 | -2.1 | 0.8 | 2.465 | 1.01"]}, "tests_of_stability_r2SCAN": {"columns": ["strain_percent", "lowest_phonon", "stiffness_of_the_softest_long_wave_GPa"], "rows": ["42.0 | 2.83 THz at q = (0, 0.5, -0.5) | 6.4"]}, "path_PBEsol_strain_percent_and_stress_GPa": "0.0 0.0; 1.4 0.62; 3.5 1.49; 7.0 2.8; 10.5 3.93; 14.0 4.89; 17.5 5.69; 21.0 6.35; 24.5 6.9; 28.0 7.36; 31.5 7.74; 35.0 8.06; 38.5 8.34; 42.0 8.58; 45.5 8.75; 49.0 8.78; 50.7 8.72", "path_RPBE_strain_percent_and_stress_GPa": "0.0 0.0; 1.4 0.61; 3.5 1.47; 7.0 2.78; 10.5 3.93; 14.0 4.92; 17.5 5.76; 21.0 6.47; 24.5 7.06; 28.0 7.55; 31.5 7.97; 35.0 8.31; 38.5 8.6; 42.0 8.81; 43.0 8.82; 43.8 8.83; 44.6 8.66", "at_the_highest_stress_r2SCAN": {"space_group": "Cm (8)", "stresses_xx_yy_zz_yz_xz_xy_GPa_tension_positive": [0.01, 0.02, -0.02, 0.0, 9.63, 0.0], "bonds_in_the_cell_with_their_lengths_unstrained_and_here_ang": ["1 Be–Se: 2.24 to 2.43", "1 Be–Se: 2.24 to 2.36", "2 Be–Se: 2.24 to 2.20"], "structure": {"cell_ang": [[0.318, 1.9, 2.998], [0.318, -1.9, 2.998], [3.28, 0.0, 2.998]], "atoms_ang": ["Be -0.045 0.000 0.031", "Se 1.024 0.000 2.217"]}}, "gaps_there_on_HSE06's_mesh_eV": {"HSE06": 1.33, "r2SCAN": 1.02}, "notes_on_the_results": {"doubts": ["The peak is far out, so a distortion that the path forbids may well set in much earlier."]}, "run_times": ["r²SCAN relaxation of the crystal, in VASP (2 atoms): 101 s on 16 vCPUs (AMD EPYC).", "r²SCAN relaxations along the path, in VASP, 3 runs (2 atoms): 886 to 2,279 s each on 16 vCPUs (AMD EPYC, Intel Xeon).", "HSE06 single point at the peak, in VASP (2 atoms): 75 s on 32 vCPUs (AMD EPYC).", "r²SCAN single point at the peak, in VASP (2 atoms): 14 s on 16 vCPUs (AMD EPYC).", "r²SCAN phonons and stiffness of the unstrained crystal, in VASP (32 atoms): 824 s on 32 vCPUs (Intel Xeon).", "r²SCAN phonons and stiffness of the strained crystal, in VASP (32 atoms): 1,681 s on 32 vCPUs (AMD EPYC).", "PBEsol relaxation of the crystal, in VASP (2 atoms): 18 s on 16 vCPUs (Intel Xeon).", "PBEsol relaxations along the path, in VASP, 2 runs (2 atoms): 176 to 1,202 s each on 16 vCPUs (AMD EPYC, Intel Xeon).", "RPBE relaxation of the crystal, in VASP (2 atoms): 14 s on 16 vCPUs (AMD EPYC).", "RPBE relaxations along the path, in VASP (2 atoms): 1,167 s on 16 vCPUs (Intel Xeon)."]}